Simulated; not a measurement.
{"property": "nucleation of a metal on a surface: a small cluster, flat against heaped", "metal": "Au", "atoms": 4, "substrate": "monolayer MoS₂", "series": ["Au clusters on monolayer MoS₂, by the number of atoms", "Clusters of 4 atoms on monolayer MoS₂, by the metal", "Clusters of 4 Au atoms, by the substrate"], "slab": "It's one free-standing layer. Its cell has 48 atoms.", "method": "Plane-wave PAW DFT, with a dipole correction, a 2×2 k-mesh and 0.03 eV of Gaussian smearing, from which the energies are extrapolated to none. r²SCAN+rVV10 (cutoff 450 eV) chose the structures. PBEsol (420 eV) and rev-vdW-DF2 (420 eV) relaxed those again wherever they give a value, with no wider search. Each of these has its own lattice constant. HSE06+D3(BJ) (420 eV) gives single points on r²SCAN+rVV10's structures. In the DFT code each final energy had a search for lower electronic states with collinear spins, which doesn't try every magnetic order. There is no spin–orbit, zero-point or thermal term, and no vibrations were calculated. The free atom is in each method's lowest state, which needn't be the real atom's.", "search": "The learned potentials PET-MAD-S v1.6.0 and PET-OMat-S v1.0.0 (with D3) and a third one relaxed 502 random, grown and altered starts, and any that split or came within 4.3 Å of its periodic image was dropped. r²SCAN+rVV10 at 450 eV on a 1×1 k-mesh shifted off Γ began to relax 11 of their low structures, and went on with 4, of which 2 had the full settings. A potential also chose some of the relaxations' steps, but every structure here ends on DFT's own forces (at most 0.06 eV/Å, or 0.08 in the other relaxed methods).", "definitions": "A cluster is heaped if an atom sits on top of others, or stands over 1.2 Å above one and clearly further from the slab, so an upright one counts. Any other is called flat, and can be tilted, puckered or even three-dimensional. Either may be a saddle. One under which a bond of the slab has parted counts apart, as reacted. Reactions, alloying and defects weren't searched for. But for their difference, the energies are of the lower of flat and heaped, and a positive binding is a gain.", "known_errors": "This method missed our own marks against measurements. In r²SCAN+rVV10, dimers' binding on metals had a median error of 47% (0.09 eV; always guessing the measured median gives 34%), too strong in 6 of 14, with the right sign in 10 of 11 changes over 0.1 eV. Lone atoms' binding, nearly all on metals, had a median error of 26% (0.53 eV; always guessing the measured median gives 15%), too strong in 21 of 26, with the right sign in 48 of 62 changes over 0.1 eV. Whether the flat cluster of six is the lower gave the observed wetting in 50 of 59 pairs, and wrongly said 'wets' in 9 and 'does not wet' in 0, while guessing that metals alone are wetted gets 50. No nitride, silica or passivated face was among these. A search of twice the effort from another seed, on 25 random pairs of this sort, ended over 0.1 eV lower for 8 of 129 structures and as much higher for 1 (by at most 1.2 eV, or 11% of that one's binding against free atoms). It found 6 forms that the first hadn't, and missed 3. With a denser mesh (and a metal one layer thicker) or a wider sheet, the binding per atom of 12 clusters of four against free atoms moved by at most 0.09 eV (2%). Heaped less flat moved by at most 0.11 eV (10% of its mean size), but for one case whose new search missed the lowest heap, by 2.0 eV.", "energies_eV": {"binding per atom, against lone adatoms": {"r²SCAN+rVV10": 1.28, "PBEsol": 1.34, "rev-vdW-DF2": 1.21, "HSE06+D3(BJ)": 1.2}, "binding of the last atom, against a lone adatom": {"r²SCAN+rVV10": 1.96, "PBEsol": 2.04, "rev-vdW-DF2": 1.87}, "energy per atom over the bulk metal": {"r²SCAN+rVV10": 1.49, "PBEsol": 1.4, "rev-vdW-DF2": 1.26}, "binding per atom, against free atoms": {"r²SCAN+rVV10": 2.33, "PBEsol": 2.33, "rev-vdW-DF2": 2.11, "HSE06+D3(BJ)": 2.14}, "binding against two clusters, of 2 and 2 atoms": {"r²SCAN+rVV10": 1.3, "PBEsol": 1.27, "rev-vdW-DF2": 1.05, "HSE06+D3(BJ)": 1.13}}, "agreement_on_the_sign": {"binding per atom, against lone adatoms": "all 4 methods agree"}, "forms_not_found": {"flat": "Of the flat structures that r²SCAN+rVV10 followed, 2 became heaped."}, "structures_in_r²SCAN+rVV10": {"surface_cell_ang": [[12.69, 0.0], [6.34, 10.99]], "heaped": {"shape": "planar", "raised_atoms": 2, "distances_between_neighbours_ang": [2.52, 2.56, 2.63, 2.7], "each_atom's_nearest_in_the_slab_ang": ["S 4.80", "S 2.25", "S 2.36", "S 4.00"], "heights_over_the_clean_slab's_highest_atom_but_H_ang": [4.77, 2.22, 2.17, 3.66], "largest_move_of_a_slab_atom_but_H_ang": 0.03, "bader_charge_e": -0.08, "atoms'_Hirshfeld_moments_muB": [0.0, 0.0, 0.0, 0.0], "moment_of_the_cell_muB": 0.0, "highest_filled_and_lowest_empty_level_on_the_mesh_from_the_vacuum_eV": [-5.78, -4.48], "binding_within_the_cluster_lifted_off_and_frozen_eV": 6.58, "binding_of_that_frozen_cluster_to_the_slab_eV": 2.72, "distance_to_its_periodic_image_ang": 9.2, "atoms_from_its_middle_ang": ["Au 0.01 -1.73 1.57", "Au 0.00 -1.62 -0.99", "Au -0.01 2.69 -1.04", "Au 0.00 0.66 0.46"], "nearest_slab_atoms_ang": ["S -0.01 -1.85 -3.23", "S -0.01 3.64 -3.20", "S -1.60 0.89 -3.21", "S 1.58 0.89 -3.21"]}}, "states_in_HSE06+D3(BJ)": {"heaped": {"moment_of_the_cell_muB": 0.0, "highest_filled_and_lowest_empty_level_on_the_mesh_from_the_vacuum_eV": [-5.78, -4.3]}, "clean slab": {"band_edges_from_the_vacuum_on_a_3x3_mesh_through_Gamma_eV": [-6.38, -4.23]}}, "lone_adatom": {"binding_against_the_free_atom_eV": {"r²SCAN+rVV10": 1.04, "PBEsol": 0.99, "rev-vdW-DF2": 0.9, "HSE06+D3(BJ)": 0.94}, "in_r²SCAN+rVV10": {"each_atom's_nearest_in_the_slab_ang": ["S 2.31"], "heights_over_the_clean_slab's_highest_atom_but_H_ang": [2.28], "largest_move_of_a_slab_atom_but_H_ang": 0.03, "bader_charge_e": -0.06, "atoms'_Hirshfeld_moments_muB": [0.6], "moment_of_the_cell_muB": 1.0, "highest_filled_and_lowest_empty_level_on_the_mesh_from_the_vacuum_eV": [-5.3, -4.57]}}, "free_atom's_unpaired_electrons": {"r²SCAN+rVV10": 1.0, "PBEsol": 1.0, "rev-vdW-DF2": 1.0, "HSE06+D3(BJ)": 1.0}, "bulk_metal_cohesive_energy_eV": {"r²SCAN+rVV10": 3.82, "PBEsol": 3.73, "rev-vdW-DF2": 3.37}, "clean_slab_in_r²SCAN+rVV10": {"band_edges_from_the_vacuum_on_a_3x3_mesh_through_Gamma_eV": [-6.16, -4.39]}, "other_runs": "Those of the lone adatom, the clean slab and the other references are in this pair's record of two atoms, and each smaller cluster's in its own.", "run_times": ["relaxations with a learned potential, and not DFT, 4 runs (52 atoms): 1 to 9 s each on one shared H100.", "search for a cluster's structures on the learned potential PET-MAD-S v1.6.0 (52 atoms): 160 s on 8 vCPUs (Intel Xeon).", "search for a cluster's structures on the learned potential PET-OMat-S v1.0.0 (52 atoms): 146 s on 8 vCPUs (AMD EPYC).", "r²SCAN+rVV10 points of a first look at a cluster (first steps chosen on PET-MAD-S v1.6.0, corrected to them), in the DFT code, 2 runs (52 atoms): 72 to 80 s each on 8 vCPUs (AMD EPYC).", "r²SCAN+rVV10 points of a first look at a cluster (first steps chosen on PET-OMat-S v1.0.0, corrected to them), in the DFT code, 4 runs (52 atoms): 65 to 72 s each on 8 vCPUs (AMD EPYC).", "r²SCAN+rVV10 points of a first look at a cluster, in the DFT code, 5 runs (52 atoms): 52 to 69 s each on 8 vCPUs (AMD EPYC).", "r²SCAN+rVV10 points that relax a cluster (first steps chosen on PET-OMat-S v1.0.0, corrected to them), in the DFT code (52 atoms): 42 s on 8 vCPUs (AMD EPYC).", "r²SCAN+rVV10 points that relax a cluster, with the search for lower states, in the DFT code (52 atoms): 161 s on 16 vCPUs (AMD EPYC).", "r²SCAN+rVV10 points that relax a cluster, with the search for lower states (first steps chosen on PET-OMat-S v1.0.0, corrected to them), in the DFT code (52 atoms): 156 s on 16 vCPUs (AMD EPYC).", "PBEsol points that relax a cluster, with the search for lower states, in the DFT code (52 atoms): 48 s on 16 vCPUs (AMD EPYC).", "rev-vdW-DF2 points that relax a cluster, with the search for lower states, in the DFT code (52 atoms): 82 s on 16 vCPUs (AMD EPYC).", "HSE06+D3(BJ) single point of a cluster on its slab, with the search for lower states, in the DFT code (52 atoms): 32 s on one H100.", "r²SCAN+rVV10 single points of a cluster lifted off its slab, with the search for lower states, in the DFT code (4 atoms): 52 s on 8 vCPUs (AMD EPYC)."]}